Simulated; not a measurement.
{"material": "amorphous Ge₃₇Ga₁₅Sb₆S₄₂", "family": "chalcogenide glasses", "design": {"Ge": 37, "As": 0, "Sb": 6, "Si": 0, "Ga": 15, "chalcogens": {"S": 100}}, "nominal_atomic_percent": {"Ge": 37, "Ga": 15, "Sb": 6, "S": 42.0}, "method": "One small cell of this glass, which a learned potential quenched from the melt. r²SCAN-D3 in the DFT code relaxed the atoms without spin, in a cell whose volume the potential had set, and HSE06 was run on the result. A gap lies between a cell's highest filled and lowest empty levels at Γ. The gap without tail states leaves about four orbitals per hundred atoms out of each band. The formation energy is from the elements' crystals, with no correction. The quench is many orders of magnitude faster than any real melt's, and the glass has no hydrogen or pores, so a deposited film may be denser or lighter. This composition may crystallise or unmix when it is really melted. In tests r²SCAN-D3 lowered the potential's resting cells by 20 to 75 meV/atom, so the potential's structures are approximate.", "check_against_measurements": "None of these values has been checked against measurements.", "atoms_in_the_cell": {"Ga": 11, "Ge": 29, "S": 33, "Sb": 5}, "shows_crystalline_order": false, "formation_energy_ev_per_atom": -0.237, "r2scan_gap_ev": 0.427, "r2scan_gap_without_tail_states_ev": 1.351, "hse06_gap_ev": 0.695, "hse06_gap_without_tail_states_ev": 1.713, "relaxation": {"converged": true, "steps": 20, "energy_change_ev": -2.494, "largest_force_left_ev_per_angstrom": 0.036}, "structure_from_the_learned_potential": {"cubic_cell_side_angstrom": 12.383, "positions_angstrom": {"Ga": [[12.236, 6.17, 12.102], [1.87, 9.143, 4.013], [6.346, 5.042, 7.739], [6.879, 1.999, 2.132], [7.275, 9.328, 4.581], [9.629, 5.253, 9.385], [10.766, 8.374, 5.161], [4.349, 2.888, 10.454], [4.381, 7.621, 6.091], [3.599, 6.544, 0.694], [1.851, 9.505, 11.074]], "Ge": [[9.867, 8.399, 1.906], [7.46, 6.994, 11.075], [10.589, 11.738, 10.639], [5.469, 9.564, 11.107], [11.782, 12.312, 5.494], [9.423, 3.645, 4.601], [0.846, 1.475, 9.117], [11.633, 8.328, 8.767], [3.993, 3.41, 4.891], [9.668, 11.418, 6.576], [2.748, 2.925, 8.614], [0.711, 7.054, 7.202], [5.054, 11.697, 0.124], [8.729, 11.519, 1.348], [8.196, 4.985, 0.777], [2.315, 5.152, 7.634], [11.026, 3.016, 0.345], [3.845, 11.628, 8.544], [3.018, 2.052, 1.52], [3.813, 8.035, 2.767], [11.122, 2.23, 8.011], [5.577, 11.393, 6.678], [0.069, 10.417, 9.703], [4.756, 11.546, 4.238], [4.105, 4.062, 0.366], [10.201, 4.47, 2.213], [0.549, 0.33, 3.238], [6.342, 1.94, 7.047], [7.687, 9.374, 9.927]], "S": [[5.643, 9.819, 2.928], [12.001, 9.69, 3.795], [1.451, 2.445, 3.082], [8.779, 1.847, 3.333], [2.36, 10.835, 0.448], [7.268, 0.685, 0.267], [11.879, 6.473, 5.435], [0.432, 3.969, 11.803], [3.863, 1.91, 6.808], [8.837, 7.725, 4.037], [2.293, 8.621, 6.284], [4.599, 0.481, 10.43], [8.214, 11.374, 4.863], [3.742, 9.527, 9.547], [2.493, 11.416, 4.041], [4.369, 6.238, 7.949], [2.138, 4.695, 5.456], [10.697, 7.052, 10.529], [11.454, 6.448, 1.888], [4.856, 6.62, 4.16], [11.303, 2.175, 5.712], [9.058, 10.26, 11.587], [9.984, 9.166, 7.22], [8.103, 6.358, 8.102], [1.828, 7.252, 11.643], [11.24, 4.454, 8.041], [6.3, 3.239, 9.161], [6.425, 3.962, 5.711], [7.864, 7.283, 1.01], [4.924, 1.187, 3.068], [5.157, 7.259, 11.452], [6.204, 4.16, 1.613], [6.15, 9.045, 6.623]], "Sb": [[8.93, 3.361, 11.061], [9.09, 0.618, 8.749], [1.164, 11.714, 7.643], [11.361, 0.397, 0.721], [1.611, 0.682, 11.873]]}}, "structure_relaxed_by_dft": {"cubic_cell_side_angstrom": 12.383, "positions_angstrom": {"Ga": [[12.117, 6.319, 11.921], [1.961, 9.169, 4.08], [6.38, 4.905, 7.587], [7.009, 1.833, 2.342], [7.294, 9.164, 4.631], [9.418, 5.339, 9.429], [10.861, 8.347, 5.093], [4.448, 2.903, 10.322], [4.385, 7.493, 6.051], [3.725, 6.562, 0.459], [1.96, 9.549, 11.198]], "Ge": [[9.602, 8.337, 1.778], [7.5, 7.17, 10.856], [10.49, 11.847, 10.637], [5.466, 9.773, 11.111], [12.045, 12.331, 5.501], [9.521, 3.561, 4.897], [0.779, 1.64, 9.208], [11.744, 8.52, 8.728], [3.537, 3.393, 4.51], [9.957, 11.422, 6.629], [2.68, 3.017, 8.58], [0.771, 7.062, 7.216], [4.643, 11.56, 0.435], [8.853, 11.56, 1.344], [8.129, 4.971, 1.145], [2.255, 5.095, 7.389], [10.792, 3.269, 0.288], [3.915, 11.698, 8.475], [3.162, 1.781, 1.133], [3.752, 7.949, 2.713], [11.053, 2.299, 8.179], [6.173, 11.395, 6.806], [0.121, 10.541, 9.874], [4.991, 11.488, 4.478], [4.183, 3.978, 0.283], [10.255, 4.44, 2.449], [0.935, 0.142, 3.136], [5.942, 1.895, 6.768], [7.64, 9.621, 9.833]], "S": [[5.668, 9.777, 3.012], [12.133, 9.619, 3.738], [1.749, 2.362, 2.952], [9.041, 1.908, 3.311], [2.587, 10.373, 0.797], [7.37, 0.633, 0.457], [11.776, 6.427, 5.61], [0.233, 4.154, 11.698], [3.531, 2.013, 6.68], [8.898, 7.654, 4.06], [2.345, 8.597, 6.345], [4.381, 0.495, 10.513], [8.244, 11.268, 5.106], [3.683, 9.669, 9.558], [2.698, 11.381, 4.486], [4.34, 6.101, 7.844], [1.86, 4.731, 5.265], [10.596, 7.263, 10.334], [11.24, 6.565, 1.673], [4.778, 6.502, 4.081], [11.554, 2.161, 5.928], [9.102, 10.319, 11.585], [10.077, 9.154, 7.167], [7.953, 6.401, 8.031], [1.813, 7.209, 11.479], [11.075, 4.493, 8.148], [6.287, 3.011, 8.891], [6.56, 3.803, 5.626], [7.668, 7.21, 1.004], [5.234, 1.133, 3.59], [5.106, 7.429, 11.225], [6.104, 3.957, 1.807], [6.157, 8.839, 6.57]], "Sb": [[8.579, 3.679, 11.243], [9.009, 0.575, 8.671], [1.22, 11.826, 7.807], [11.291, 0.692, 0.56], [1.45, 0.693, 11.624]]}}, "run_times": ["a learned potential's quench at 0.5 K/ps in LAMMPS, 4 melts to a run, 4 runs (400 atoms): 7,050 to 7,410 s each on 4 vCPUs (AMD EPYC).", "a learned potential's quench of 6 small cells in LAMMPS (78 atoms): 271 s on 4 vCPUs (AMD EPYC).", "r²SCAN-D3 relaxation, 6 runs (78 to 82 atoms): 110 to 239 s each on 16 vCPUs (AMD EPYC, Intel Xeon).", "r²SCAN-D3 single point, 6 runs (78 to 82 atoms): 8 to 22 s each on 16 vCPUs (AMD EPYC, Intel Xeon).", "HSE06 single point, 6 runs (78 to 82 atoms): 20 to 51 s each on 16 vCPUs (AMD EPYC, Intel Xeon)."]}